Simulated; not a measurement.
{"formula": "Sr10Pd", "space_group": "C2/m", "property": "orbital make-up of the electronic states", "method": {"name": "r²SCAN, with Löwdin's projections of the states", "program": "our DFT code", "known_error": "In our tests on 61 crystals, our DFT code and VASP agreed within 0.05 eV on a centre and 1 point on a share nine times in ten, but another choice of orbitals often changes a share by 10 to 60% of itself, and typically moves a centre by 0.1 eV, or by 0.3 for an early metal's d and 0.7 for a metal's p."}, "notes": ["Our DFT code projects the states on free atoms' orbitals, made orthogonal by Löwdin's method, and our own script averages over energy, so counts and shares are approximate.", "A shell's centre is the mean energy of the middle 80% of its filled states, over all its element's atoms, and its marks are the means around their 10% and 90% points. Its count includes its share of the bonds, so a formally empty shell has one too.", "Energies are from the Fermi level, and states are counted down to −12 eV. A shell may have gaps between its marks, so its centre is a mean and needn't be a level. Weight in a distant band can pull a mark far out, and the centre too.", "Densities of states are of both spins, and are converged to about 5%, except beside narrow peaks and in dips. Those at the Fermi level are averaged over about 0.1 eV, so beside a steep edge they take in its tail.", "The rest of the states lies in shells that aren't named, such as most elements' outer s, or in no orbital, as between the atoms. Most metals' empty p shells aren't projected on, so their neighbours' counts and shares take in part of that weight.", "The empty d shell of Sr is projected on for the shares, and not for the counts.", "The d shell of Sr is wide enough to take in part of the neighbours' states, so its weight at the Fermi level can be too high.", "The remaining notes are on the crystal's structure and ground state.", "r²SCAN can give a metal moments that are too large, or that the real one lacks, and can choose the wrong order."], "caution": "The crystal's structure or ground state is in some doubt; see the notes after the results.", "values": {"filled_shells": {"Pd 4d": {"electrons_per_atom": 9.7, "centre_eV": -3.1, "lower_mark_eV": -3.1, "upper_mark_eV": -3.1}}, "states_at_the_fermi_level_per_eV_per_atom": 0.58, "mean_states_per_eV_per_atom_in_ranges_from_the_fermi_level": {"−1.5 to 0 eV": 0.75, "−0.3 to 0 eV": 0.66, "0 to 0.3 eV": 0.89, "0 to 1.5 eV": 1.39}, "shares_at_the_fermi_level_percent": {"Sr 4d": 74, "the rest": 26}, "states_at_the_fermi_level_per_eV_per_atom_of_its_element": {"Sr 4d": 0.47, "Pd 4d": 0.021}}, "structure": {"cell": {"a": 7.527, "b": 21.596, "c": 7.529, "beta": 109.79}, "sites": [["Sr", "4i", 0.2444, 0, 0.7559], ["Sr", "8j", 0.2471, 0.0989, 0.2473], ["Sr", "8j", 0.2488, 0.2995, 0.2503], ["Pd", "2a", 0, 0, 0]], "relaxed_in": "r²SCAN", "starting_structure": "a guess, made by putting other elements into another crystal's structure, and relaxing or resizing it with learned potentials"}, "ground_state": {"method": "r²SCAN", "program": "our DFT code", "energy_above_hull_meV_per_atom": 0, "magnetic_order": "ferromagnetic"}, "notes_on_the_results": {"notes": ["Within 1.5 eV of the Fermi level the density of states, per eV and atom and averaged over about 0.1 eV, is highest (2.11) at +1.45 eV. Within 1.5 eV of the Fermi level it is lowest (0.55) at the lower end of that range.", "The remaining notes are on the crystal's structure and ground state.", "A distortion to a lower symmetry shifts atoms by up to 0.02 Å, which is averaged out in the structure that is given."]}, "run_times": {"this_property": ["Our DFT code, r²SCAN single point with density of states, 2 runs (11 atoms, 180 k-points, 10×10×10 k-mesh for the density of states, spin-polarised): 27 to 28 min each on 16 vCPUs (AMD EPYC).", "Our DFT code, r²SCAN single point with density of states, 2 runs (11 atoms, 8×8×8 k-mesh, 10×10×10 k-mesh for the density of states, spin-polarised): 33 to 41 min each on 32 vCPUs (Intel Xeon).", "Our DFT code, r²SCAN single point with density of states, with its SCF unconverged, 2 runs (11 atoms, 8×8×8 k-mesh, 10×10×10 k-mesh for the density of states, spin-polarised): 18 to 23 min each on 16 vCPUs (AMD EPYC).", "Together these used 65 vCPU-hours.", "Of these, the runs added for the analysis of the shells (methods run: r²SCAN) used 34 vCPU-hours.", "Of these, the runs added for the analysis of the Fermi level (methods run: r²SCAN) used 31 vCPU-hours.", "A calculation may also rest on runs that weren't added for it."]}}